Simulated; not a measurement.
{"property": "cleavage with guests", "host": "CoSi2", "host_structure": "fluorite-type", "plane": "(1 1 1)", "guest": "F on Si sites", "coverage": "2.05 per nm², which is 1 in 4 of the plane's own cells", "series": ["The cleavage of fluorite-type CoSi2 on (1 1 1), with guests on Si sites, 1 in 4 cells", "The cleavage of fluorite-type CoSi2 on (1 1 1), with F on Si sites"], "definition": "The guests lie in an ordered sheet at the cut. The work of separation is the energy to part the crystal at a cut, per unit area, and so is the sum of the two new faces' energies. The rigid one moves the two sides apart with no atom relaxed, and the traction is its slope with the opening. The relaxed work's change for each guest is the guest's energy on the new face less that in the crystal, which is the segregation energy in Rice and Wang's theory of embrittlement. A negative one weakens the crystal. The number of guests is fixed, as in a fast fracture, and every cell is neutral. The relaxed work takes them from their lowest form in the crystal to their lowest on a face, and the rigid one parts the crystal as it has relaxed around them. The rigid values are those of one cut. The cut one layer further along, or one that leaves the guests on the other half, can be weaker. Other defects of the same atoms in the crystal, such as an interstitial guest beside a vacancy, weren't searched, and may be lower. The z axis is the plane's normal, so a slab's upper face is (1 1 1).", "method": "r²SCAN in VASP 6.6.1 (a patched build), on 48 sites that are 12.3 Å thick, in a cell of 7.51 × 7.51 Å at 60°, with about 12.5 Å of vacuum once they're apart. The learned potential PET-MAD ranked the plane's cuts, of which r²SCAN's lowest was taken, and searched the clean faces for a reconstruction in this cell. It then relaxed the guest from the faces' outermost Si sites, and from each sort of Si site in the crystal, in 23 relaxations. r²SCAN relaxed the lowest forms, and every value and structure here is DFT's. In the crystal the plane's lattice and the cell's lean were held, and its height relaxed on the coarser mesh, so the traction at no opening isn't quite zero. The guest was given no moment of its own in its relaxations. In the guest's relaxations, the host's own atoms were given moments only on a face whose clean form has some. Proposed forms in which a layer peels off were left out, since in a metastable crystal they begin another phase. So were clean faces on which the search's heat or hard shakes had put an atom on another element's site, or sunk one metal below another, which takes diffusion. The slab's middle, with 16 of its atoms, was held as in the crystal. The rest was relaxed on 12 k-points, and the energy is on 36 k-points, with Methfessel–Paxton smearing of 0.2 eV and, where its faces differ, a dipole correction. A relaxation had that only if the slab has a gap and its two vacuum levels differ by over 1 eV. The closed cell has the same points in the plane, and its cut was opened by lengthening its third vector, with fewer points along that as it opens, which can move the curve's tail by up to 3% of the work. All values are from plane waves to 600 eV and the PAW datasets Co_sv_GW, Si and F_GW_new. Stresses were corrected for the basis's Pulay stress. Moments, parallel on each face, were tried on any d elements among the atoms that lose bonds. A magnetic state is given if it's over 4 meV lower, so where moments are just setting in, a traction can be too high by a few per cent of the peak. PBEsol, RPBE and r²SCAN+rVV10 repeated the key energies, and the traction at r²SCAN's peak, as single points on its structures, strained to their own lattices, but for r²SCAN+rVV10, which is on r²SCAN's. The other functionals had the starting moments of r²SCAN's magnetic states, and tried no others. Bader's charges are from critic2. Neighbours are listed out to 2.81 Å, or to 1.22 times the nearest one's distance if that is more, and gaps are those on the k-mesh. There is no spin–orbit coupling, zero-point motion or temperature.", "known_errors": "Values of this sort haven't been checked against measurements. In a few tests, a finer k-mesh, a thicker slab or single points in a second code, our DFT code, moved a guest's change in the relaxed work by about 0.01 eV, or under 1% of its cell's work. A harder search of 9 random cases moved none by over 0.01 eV. Those forms are included, but a face, or a guest on a site, may have a lower one too. The changes in the rigid work and the traction depend far more on the guest's form, and on how it lies to the cut: with N in AlN, two equally low forms give the first as 0.0 and −1.0 eV. ", "change_in_the_relaxed_work_eV_per_guest": {"r2SCAN": -1.86, "PBEsol": -1.71, "RPBE": -1.7, "r2SCAN+rVV10": -1.86}, "agreement_on_that_change": "The methods agree on the sign. They span 0.16 eV, or 9% of their mean size.", "change_in_the_relaxed_work_percent": {"r2SCAN": -18.1, "PBEsol": -16.3, "RPBE": -20.6, "r2SCAN+rVV10": -15.8}, "change_in_the_rigid_work_eV_per_guest": {"r2SCAN": -1.79, "PBEsol": -1.62, "RPBE": -1.64, "r2SCAN+rVV10": -1.79}, "change_in_the_peak_traction_percent": {"r2SCAN": -16.8, "PBEsol": -13.2, "RPBE": -15.4, "r2SCAN+rVV10": -16.1}, "agreement_on_the_traction's_change": "The methods agree on the sign. They span 3.6 percentage points, or 23% of their mean size.", "relaxed_work_of_separation_J_per_m2": {"with_guests": {"r2SCAN": 2.75, "PBEsol": 2.86, "RPBE": 2.08, "r2SCAN+rVV10": 3.23}, "clean": {"r2SCAN": 3.36, "PBEsol": 3.42, "RPBE": 2.63, "r2SCAN+rVV10": 3.84}}, "peak_traction_GPa": {"with_guests": {"r2SCAN": 25.6, "PBEsol": 25.3, "RPBE": 21.3, "r2SCAN+rVV10": 26.7}, "clean": {"r2SCAN": 30.7, "PBEsol": 29.2, "RPBE": 25.2, "r2SCAN+rVV10": 31.8}}, "cut": {"bonds_broken_in_the_cell": "8 Co–Si of 2.30 Å, 12 Si–Si of 2.66 Å", "outermost_atoms": "4 Si on both faces", "gap_between_its_atomic_planes_ang": 1.53}, "perfect_crystal_r2SCAN": {"space_group": "Fm-3m (225)", "conventional_cell_to_which_the_indices_refer": {"a_ang": 5.313}, "atoms": [{"element": "Si", "neighbours_ang": "4 Co at 2.300, 6 Si at 2.656", "bader_charge_e": 0.61}, {"element": "Co", "neighbours_ang": "8 Si at 2.300", "bader_charge_e": -1.22}]}, "guest_in_the_crystal_r2SCAN": {"distance_from_the_cut's_middle_ang": 0.81, "neighbours_ang": "1 Co at 2.252, 3 Co at 2.277, 3 Si at 2.722, 3 Si at 2.740", "bader_charge_e": -0.72, "expansion_along_the_normal_ang": -0.01, "starts_on_the_coarser_mesh": [{"start": "one of the search's", "ended": "as the one given"}, {"start": "one of the search's", "energy_eV": 0.0}], "structure": {"cell_ang": [[7.513, 0.0, 0.0], [3.757, 6.507, 0.0], [-3.757, -2.169, 12.263]], "atoms_ang": ["Si 0.000 0.000 0.785", "Co 1.869 1.079 1.562", "Si -1.892 -1.092 2.284", "Si 1.877 1.084 3.858", "Co 3.757 2.169 4.595", "Si 0.000 0.000 5.367", "Si 3.757 2.169 6.890", "Co 5.637 3.254 7.635", "Si 1.886 1.089 8.440", "Si 5.680 3.279 9.912", "Co 7.513 4.338 10.747", "Si 1.931 3.223 0.816", "Co 3.757 4.349 1.562", "Si 0.000 2.185 2.284", "Si 3.757 4.339 3.858", "Co 5.642 5.418 4.584", "Si 1.880 3.252 5.339", "Si 5.626 5.427 6.890", "Co 7.513 6.505 7.635", "Si 3.757 4.329 8.440", "Si 7.513 6.455 9.912", "Co 9.380 7.598 10.752", "Si 5.635 5.422 11.512", "Si 3.757 0.061 0.816", "Co 5.645 1.079 1.562", "Si 1.892 -1.092 2.284", "Si 5.636 1.084 3.858", "Co 7.513 2.177 4.584", "Si 3.757 0.002 5.339", "Si 7.513 2.159 6.890", "Co 9.390 3.254 7.635", "Si 5.628 1.089 8.440", "Si 9.346 3.279 9.912", "Co 11.270 4.325 10.752", "Si 7.513 2.169 11.512", "Si 5.583 3.223 0.816", "Co 7.513 4.338 1.474", "Si 3.757 2.169 2.310", "Si 7.513 4.338 3.779", "Co 9.385 5.418 4.584", "Si 5.633 3.252 5.339", "Si 9.400 5.427 6.890", "Co 11.270 6.507 7.698", "Si 7.513 4.338 8.420", "Si 11.270 6.507 10.012", "Co 13.160 7.598 10.752", "Si 9.392 5.422 11.512", "F 3.757 2.169 11.485"]}}, "guest_on_a_face_r2SCAN": {"face": "upper", "height_over_the_host's_outermost_atom_ang": 0.36, "neighbours_ang": "2 Co at 2.076, 1 Si at 2.375", "bader_charge_e": -0.73, "work_function_eV": {"upper_face": 5.14, "lower_face": 5.21}, "starts_on_the_coarser_mesh": [{"start": "one of the search's", "ended": "as the one given"}, {"start": "one of the search's", "energy_eV": 0.1, "face": "upper", "height_over_the_host's_outermost_atom_ang": 0.32, "neighbours_ang": "1 Co at 2.044, 2 Co at 2.459, 2 Si at 2.746"}], "structure": {"cell_ang": [[7.513, 0.0, 0.0], [3.757, 6.507, 0.0], [0.0, 0.0, 23.2]], "atoms_ang": ["Si 0.004 0.001 6.392", "Co 1.882 1.085 7.034", "Si -1.876 -1.084 7.782", "Si 1.881 1.085 9.328", "Co 3.757 2.168 10.084", "Si 0.001 -0.001 10.851", "Si 3.757 2.168 12.385", "Co 5.636 3.252 13.151", "Si 1.878 1.083 13.892", "Si 5.688 3.283 15.370", "Co 7.491 4.324 16.238", "Si 1.885 3.251 6.383", "Co 3.760 4.341 7.032", "Si 0.003 2.172 7.787", "Si 3.758 4.332 9.326", "Co 5.636 5.421 10.084", "Si 1.879 3.252 10.851", "Si 5.636 5.421 12.385", "Co 7.514 6.506 13.151", "Si 3.750 4.337 13.928", "Si 7.487 6.496 15.423", "Co 9.335 7.627 16.240", "Si 5.632 5.435 16.806", "Si 3.759 0.005 6.383", "Co 5.640 1.084 7.032", "Si 1.884 -1.086 7.787", "Si 5.632 1.087 9.326", "Co 7.514 2.168 10.084", "Si 3.757 -0.001 10.851", "Si 7.514 2.168 12.385", "Co 9.392 3.252 13.151", "Si 5.632 1.077 13.928", "Si 9.370 3.235 15.423", "Co 11.274 4.269 16.240", "Si 7.524 2.159 16.806", "Si 5.634 3.251 6.384", "Co 7.518 4.339 7.029", "Si 3.762 2.171 7.793", "Si 7.512 4.336 9.322", "Co 9.392 5.421 10.084", "Si 5.636 3.252 10.851", "Si 9.392 5.421 12.385", "Co 11.271 6.506 13.151", "Si 7.531 4.347 13.921", "Si 11.226 6.480 15.479", "Co 13.107 7.566 16.158", "Si 9.390 5.420 16.815", "F 4.348 2.509 17.172"]}}, "clean_slab_r2SCAN": {"work_function_eV": 5.18, "largest_move_from_the_crystal's_sites_ang": 0.13}, "rigid_opening_with_guests_r2SCAN": {"columns": ["opening_ang", "energy_J_per_m2", "traction_GPa"], "rows": ["0 | 0.0 | 0.12", "0.25 | 0.339 | 22.3", "0.45 | 0.831 | 25.6", "0.65 | 1.321 | 22.8", "0.9 | 1.816 | 17.0", "1.4 | 2.4 | 7.5", "2.2 | 2.726 | 2.35", "apart | 2.896 | –"]}, "rigid_opening_clean_r2SCAN": {"columns": ["opening_ang", "energy_J_per_m2", "traction_GPa"], "rows": ["0 | 0.0 | 0.26", "0.25 | 0.413 | 27.4", "0.45 | 1.008 | 30.7", "0.65 | 1.592 | 27.8", "0.9 | 2.206 | 21.7", "1.4 | 2.965 | 8.74", "2.2 | 3.303 | 2.13", "apart | 3.483 | –"]}, "run_times": ["r²SCAN relaxation of the crystal, in VASP (3 atoms): 308 s on 16 vCPUs (AMD EPYC).", "a search of cuts and their faces on the learned potential PET-MAD (12 atoms): 137 s on 16 vCPUs (AMD EPYC).", "r²SCAN relaxation of a slab, in VASP (12 atoms): 351 s on 16 vCPUs (AMD EPYC).", "r²SCAN trial of moments, in VASP (12 atoms): 298 s on 16 vCPUs (AMD EPYC).", "r²SCAN relaxation of a slab, from a shake, in VASP (12 atoms): 1,042 s on 16 vCPUs (AMD EPYC).", "a search of faces in a wider cell on the learned potential PET-MAD (48 atoms): 254 s on 16 vCPUs (Intel Xeon).", "r²SCAN relaxation of a slab, in VASP, 3 runs (48 atoms): 538 to 4,928 s each on 32 vCPUs (Intel Xeon).", "r²SCAN trial of moments, in VASP (48 atoms): 1,519 s on 32 vCPUs (AMD EPYC).", "r²SCAN relaxation of a slab, from a shake, in VASP (48 atoms): 2,928 s on 32 vCPUs (AMD EPYC).", "a search of a guest's sites on the learned potential PET-MAD (48 atoms): 146 s on 16 vCPUs (AMD EPYC).", "r²SCAN single point of the closed cell, in VASP, 3 runs (48 atoms): 535 to 887 s each on 32 vCPUs (AMD EPYC, Intel Xeon).", "r²SCAN single point of a slab, in VASP, 4 runs (48 atoms): 1,134 to 3,608 s each on 32 vCPUs (AMD EPYC, Intel Xeon).", "r²SCAN single point of a partly opened cut, in VASP, 12 runs (48 atoms): 600 to 1,387 s each on 32 vCPUs (AMD EPYC, Intel Xeon).", "PBEsol relaxation of the crystal, in VASP (3 atoms): 21 s on 16 vCPUs (AMD EPYC).", "PBEsol single point of the closed cell, in VASP, 2 runs (48 atoms): 426 to 500 s each on 32 vCPUs (AMD EPYC, Intel Xeon).", "PBEsol single point of a slab, in VASP, 4 runs (48 atoms): 687 to 1,340 s each on 32 vCPUs (AMD EPYC, Intel Xeon).", "PBEsol single point of a partly opened cut, in VASP, 2 runs (48 atoms): 433 to 754 s each on 32 vCPUs (AMD EPYC).", "RPBE relaxation of the crystal, in VASP (3 atoms): 29 s on 16 vCPUs (AMD EPYC).", "RPBE single point of the closed cell, in VASP, 2 runs (48 atoms): 614 to 679 s each on 32 vCPUs (AMD EPYC).", "RPBE single point of a slab, in VASP, 4 runs (48 atoms): 578 to 2,031 s each on 32 vCPUs (AMD EPYC, Intel Xeon).", "RPBE single point of a partly opened cut, in VASP, 2 runs (48 atoms): 501 to 709 s each on 32 vCPUs (AMD EPYC).", "r²SCAN+rVV10 single point of the closed cell, in VASP, 2 runs (48 atoms): 962 to 1,139 s each on 32 vCPUs (AMD EPYC).", "r²SCAN+rVV10 single point of a slab, in VASP, 4 runs (48 atoms): 1,374 to 5,701 s each on 32 vCPUs (AMD EPYC, Intel Xeon).", "r²SCAN+rVV10 single point of a partly opened cut, in VASP, 2 runs (48 atoms): 968 to 1,111 s each on 32 vCPUs (AMD EPYC).", "r²SCAN relaxation of the crystal with its guest, in VASP, 2 runs (48 atoms): 1,384 to 8,366 s each on 32 vCPUs (AMD EPYC, Intel Xeon)."]}